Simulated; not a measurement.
{"material": "Fd-3m C(100) on Fm-3m AgBr(100)", "family": "junctions of semiconductors and insulators", "design": {"substrate": "AgBr", "film": "C", "fit": 1}, "method": "One abrupt interface between two stoichiometric slabs in vacuum, at 0 K, with the film strained to the substrate. Indices are on the axes of each space group's standard setting. Each crystal was relaxed beforehand in r²SCAN+rVV10 in VASP. The learned potential PET-MAD ranked its faces and endings, and with D3 chose the arrangement, and but for magnetic metals and some other magnets set the film's thinning and inner displacements and each slab's far face, which DFT holds as they are. r²SCAN+rVV10 in our DFT code (PAW, 480 eV, dipole correction) relaxed up to 6 Å on each side of the interface, and the same atoms of each slab alone, for up to three pairs of endings. The values are those of the pair with the highest work of separation less the cost of its two cuts, which is the potential's less what the bare slabs gain in DFT. A bare slab of diamond, Si, Ge or SiC is then run again, as a single point, from parallel and opposed spins on its atoms that lack a fourth neighbour. If that lowers it by over 0.02 J/m², the joined cell is run from the same start. The bare slab is also started with 2 µB on any atom that has only two neighbours, and relaxed from that. A cell that spin lowers by over 0.005 J/m², and leaves with a force of over 0.3 eV/Å, is relaxed again with it, and each cell's lowest state counts. That is done for the first pair of endings, and for any other that trails it by less than the first's bare slabs gain plus 0.15 J/m², and their ranking then counts each joined cell's gain too. Band edges are those of the unstrained bulk crystals in HSE06, plus any spin–orbit shift, lined up by the atoms' potentials in each slab's middle, and followed to the interface along any field there. The spin–orbit shifts of AgBr are from r²SCAN in VASP.", "check_against_measurements": {"summary": "The valence offsets were compared with published measurements on 103 pairs, whatever face was measured, and the conduction offsets on 40, many of them derived from measured gaps. They were 0.91 and 0.93 eV off (root mean square). Half of the valence offsets were within 0.38 eV, but 19 missed by over 1 eV, and the worst by 3.9 eV. Sorted afterwards, those with a face that is said to be made neutral by a partly filled plane, or with a warning of a field, did no better than predicting no change, and those with a gap of over 6 eV were about 1.2 eV off. The work and the dipole are unchecked. About a fifth of the library was added after this comparison: most of its magnets, ordered alloys and semimetals, every crystal of over 24 atoms, and those with Pr, Nd or a noble gas.", "properties": {"valence offset": {"bar": "missed, with a mean error in a change of 0.92 eV, against a bar of 0.35 and 1.76 for predicting no change", "least_change_taken_as_resolved": "0.95 eV"}, "conduction offset": {"bar": "missed, with a mean error in a change of 0.70 eV, against a bar of 0.35 and 1.42 for predicting no change", "least_change_taken_as_resolved": "0.95 eV"}}}, "known_limit": "Our DFT code often warns that a k-mesh, which is shifted off Γ, lacks the crystal's symmetry. For 107 bulk crystals with that warning, the HSE06 gaps were within 0.1 eV of VASP's. Its effect on the slabs is untested.", "warnings": ["Nothing tests how far the two crystals would react in time, or whether this interface could be grown. Other faces, endings or oxygen contents can give very different values."], "caution": "Some of these results are doubtful; see the notes after them.", "substrate": {"formula": "AgBr", "space_group": "Fm-3m", "lattice_lengths_A": [5.74, 5.74, 5.74], "face": "(100)", "cells_in_the_ending": 1, "outer_planes_before_relaxing": "AgBr, AgBr at 2.9 Å", "on_the_relaxed_bare_face": "each element's outermost atom lies at a depth of 0.0 Å for Br and 0.4 Å for Ag", "hse06_gap_eV": 1.94, "r2scan_rvv10_gap_without_spin_orbit_coupling_eV": 1.24, "spin_orbit_coupling_included": true, "bare_ionisation_energy_eV": 6.06, "bare_electron_affinity_eV": 4.12}, "film": {"formula": "C", "space_group": "Fd-3m", "lattice_lengths_A": [3.559, 3.559, 3.559], "face": "(100)", "cells_in_the_ending": 1, "outer_planes_before_relaxing": "C, C at 0.9 Å, C at 1.8 Å, C at 2.7 Å", "note": "The lattice lengths are the unstrained crystal's, and the bare levels the strained film's.", "hse06_gap_eV": 5.3, "r2scan_rvv10_gap_without_spin_orbit_coupling_eV": 4.34, "spin_orbit_coupling_included": false, "bare_ionisation_energy_eV": 6.64, "bare_electron_affinity_eV": 1.34}, "fit": "5 cells of C(100) on 2 of AgBr(100), with [031] along [001], in 32.9 Å² and 122 atoms; the film is strained by +2.0% and +2.0% in the plane and −0.4% along its normal", "values": {"valence_offset_eV": -1.33, "conduction_offset_eV": 2.03, "work_of_separation_J_per_m2": null, "shortest_distance_across_A": 2.0, "interface_dipole_eV": -0.75, "alignment": "straddling (type I), with the lower conduction edge in AgBr and the higher valence edge in AgBr"}, "standard_errors": {}, "definitions": {"valence_offset_eV": "The film's valence edge less the substrate's.", "conduction_offset_eV": "The film's conduction edge less the substrate's.", "work_of_separation_J_per_m2": "The energy to part the interface into two relaxed slabs, with the film still strained.", "shortest_distance_across_A": "The shortest distance between an atom of the substrate and one of the film.", "interface_dipole_eV": "How far joining raises the film's levels against the substrate's, from where a common vacuum level puts them."}, "search": ["AgBr ends, before relaxing and in one cell of its face, in AgBr, AgBr at 2.9 Å", "C ends, before relaxing and in one cell of its face, in C, C at 0.9 Å, C at 1.8 Å, C at 2.7 Å", "the far face of C, away from the interface, is capped with hydrogen, which the count of atoms includes"], "other_endings": [], "bonding": "shortest distance across 2.00 Å (C–Br, the film's atom first); contacts within 1.17 times their covalent radii and 0.7 Å of both atoms' shortest: C–Br 3.0 per nm² at 2.00 Å, C–Ag 12.1 per nm² at 2.11–2.53 Å", "structure": {"cell_A": [[4.059, 4.059, 0.0], [-4.059, 4.059, 0.0], [0.0, 0.0, 51.2]], "symbols": "Ag Br Ag Br Ag Br Ag Br Ag Br Ag Br Ag Br Ag Br Ag Br Ag Br Ag Br Ag Br Ag Br Ag Br Ag Br Ag Br C C C C C C C C C C C C C C C C H H C C C C C C C C C C C C C C C C H H C C C C C C C C C C C C C C C C H H C C C C C C C C C C C C C C C C H H C C C C C C C C C C C C C C C C H H", "substrate_atoms": 32, "positions_from_the_learned_potential_A": [[2.03, 2.05, 7.09], [-0.0, 0.02, 6.79], [0.01, 0.01, 9.65], [2.04, 2.04, 9.87], [2.03, 2.03, 12.68], [0.0, 0.0, 12.68], [0.0, 0.0, 15.55], [2.03, 2.03, 15.55], [2.03, 2.03, 18.42], [0.0, 0.0, 18.42], [0.0, 0.0, 21.29], [2.03, 2.03, 21.29], [-1.98, 5.9, 24.11], [0.02, 7.96, 24.16], [-3.31, 4.21, 28.57], [-2.2, 5.88, 26.82], [-2.03, 2.05, 7.09], [-0.0, 4.08, 6.79], [0.01, 4.07, 9.65], [-2.02, 2.04, 9.87], [-2.03, 2.03, 12.68], [0.0, 4.06, 12.68], [-0.0, 4.06, 15.55], [-2.03, 2.03, 15.55], [2.03, 6.09, 18.42], [-0.0, 4.06, 18.42], [-0.0, 4.06, 21.29], [2.03, 6.09, 21.29], [-1.92, 1.92, 24.12], [0.08, 3.96, 24.17], [-0.34, 5.39, 28.59], [-1.49, 1.84, 28.33], [-0.98, 3.36, 43.4], [-2.25, 3.62, 42.57], [1.41, 6.46, 41.67], [-1.43, 2.0, 40.8], [-1.03, 3.21, 39.91], [-2.24, 3.62, 39.03], [1.41, 6.46, 38.14], [-1.43, 2.0, 37.26], [-1.03, 3.22, 36.37], [-2.24, 3.62, 35.49], [1.41, 6.46, 34.6], [-1.45, 2.0, 33.71], [-1.05, 3.23, 32.87], [-2.31, 3.66, 31.97], [1.4, 6.54, 30.98], [-1.28, 2.52, 30.25], [-0.66, 4.31, 43.66], [-1.11, 2.96, 44.41], [1.46, 2.54, 43.4], [0.19, 2.8, 42.57], [-0.22, 1.59, 41.67], [1.0, 1.19, 40.8], [1.41, 2.4, 39.91], [0.19, 2.81, 39.03], [-0.22, 1.59, 38.14], [1.0, 1.19, 37.26], [1.41, 2.4, 36.37], [0.19, 2.81, 35.49], [-0.22, 1.59, 34.6], [1.0, 1.19, 33.72], [1.42, 2.39, 32.87], [0.17, 2.82, 32.05], [-0.2, 1.7, 31.04], [1.18, 1.69, 30.36], [1.77, 3.5, 43.66], [1.33, 2.15, 44.41], [2.27, 4.98, 43.4], [1.0, 5.24, 42.57], [0.6, 4.02, 41.67], [1.81, 3.62, 40.8], [2.22, 4.84, 39.91], [1.0, 5.24, 39.03], [0.6, 4.03, 38.14], [1.81, 3.62, 37.26], [2.22, 4.84, 36.37], [1.0, 5.24, 35.49], [0.6, 4.03, 34.6], [1.82, 3.62, 33.71], [2.22, 4.84, 32.78], [1.03, 5.22, 31.87], [0.57, 3.93, 31.05], [1.63, 3.04, 30.38], [-1.47, 1.88, 43.66], [2.14, 4.58, 44.41], [-3.41, 4.17, 43.4], [3.44, 4.43, 42.57], [3.03, 3.21, 41.67], [0.19, 6.87, 40.8], [-3.46, 4.03, 39.91], [3.44, 4.43, 39.03], [3.03, 3.22, 38.14], [0.19, 6.87, 37.26], [-3.46, 4.03, 36.37], [3.44, 4.43, 35.49], [3.03, 3.22, 34.6], [0.19, 6.87, 33.71], [-3.49, 4.04, 32.82], [3.42, 4.46, 31.86], [3.04, 3.14, 30.98], [0.2, 6.89, 30.13], [0.96, 1.06, 43.66], [-3.54, 3.77, 44.41], [-0.17, 5.79, 43.4], [-1.43, 6.05, 42.57], [-1.84, 4.84, 41.67], [-0.62, 4.43, 40.8], [-0.22, 5.65, 39.91], [-1.43, 6.06, 39.03], [-1.84, 4.84, 38.14], [-0.62, 4.43, 37.26], [-0.22, 5.65, 36.37], [-1.43, 6.06, 35.49], [-1.84, 4.84, 34.6], [-0.62, 4.43, 33.73], [-0.18, 5.64, 32.83], [-1.35, 6.01, 31.99], [-1.82, 4.84, 31.09], [-0.75, 4.07, 30.27], [0.15, 6.75, 43.66], [-0.3, 5.39, 44.41]], "relaxed_positions_A": [[2.03, 2.05, 7.09], [-0.0, 0.02, 6.79], [0.01, 0.01, 9.65], [2.04, 2.04, 9.87], [2.03, 2.03, 12.68], [0.0, 0.0, 12.68], [0.0, 0.0, 15.55], [2.03, 2.03, 15.55], [2.03, 2.03, 18.42], [0.0, 0.0, 18.42], [0.0, 0.0, 21.29], [2.03, 2.03, 21.29], [-2.0, 5.87, 24.06], [-0.02, 7.93, 24.21], [-3.37, 4.31, 28.69], [-1.95, 5.43, 26.84], [-2.03, 2.05, 7.09], [-0.0, 4.08, 6.79], [0.01, 4.07, 9.65], [-2.02, 2.04, 9.87], [-2.03, 2.03, 12.68], [0.0, 4.06, 12.68], [0.0, 4.06, 15.55], [-2.03, 2.03, 15.55], [2.03, 6.09, 18.42], [0.0, 4.06, 18.42], [0.0, 4.06, 21.29], [2.03, 6.09, 21.29], [-2.01, 1.89, 24.09], [0.08, 3.87, 24.16], [-0.39, 5.68, 28.83], [-1.44, 1.97, 28.56], [-1.0, 3.53, 43.6], [-2.27, 3.79, 42.77], [1.39, 6.63, 41.87], [-1.45, 2.17, 40.99], [-1.05, 3.39, 40.11], [-2.27, 3.79, 39.23], [1.39, 6.63, 38.34], [-1.45, 2.17, 37.46], [-1.05, 3.39, 36.57], [-2.27, 3.79, 35.69], [1.39, 6.63, 34.8], [-1.46, 2.17, 33.91], [-1.07, 3.4, 33.06], [-2.33, 3.84, 32.16], [1.38, 6.71, 31.18], [-1.29, 2.67, 30.42], [-0.68, 4.48, 43.86], [-1.13, 3.13, 44.61], [1.44, 2.71, 43.6], [0.17, 2.97, 42.77], [-0.24, 1.76, 41.87], [0.98, 1.36, 40.99], [1.39, 2.57, 40.11], [0.17, 2.98, 39.23], [-0.24, 1.76, 38.34], [0.98, 1.36, 37.46], [1.39, 2.57, 36.57], [0.17, 2.98, 35.69], [-0.24, 1.76, 34.8], [0.98, 1.36, 33.92], [1.4, 2.57, 33.07], [0.15, 3.0, 32.25], [-0.22, 1.88, 31.24], [1.16, 1.88, 30.57], [1.75, 3.67, 43.86], [1.31, 2.32, 44.61], [2.25, 5.15, 43.6], [0.98, 5.41, 42.77], [0.58, 4.2, 41.87], [1.79, 3.79, 40.99], [2.2, 5.01, 40.11], [0.98, 5.42, 39.23], [0.58, 4.2, 38.34], [1.79, 3.79, 37.46], [2.2, 5.01, 36.57], [0.98, 5.42, 35.69], [0.58, 4.2, 34.8], [1.8, 3.79, 33.91], [2.2, 5.01, 32.98], [1.01, 5.4, 32.06], [0.55, 4.12, 31.24], [1.62, 3.22, 30.58], [-1.49, 2.05, 43.86], [2.12, 4.75, 44.61], [-3.43, 4.34, 43.6], [3.42, 4.6, 42.77], [3.01, 3.38, 41.87], [0.17, 7.04, 40.99], [-3.48, 4.2, 40.11], [3.42, 4.6, 39.23], [3.01, 3.39, 38.34], [0.17, 7.04, 37.46], [-3.48, 4.2, 36.57], [3.42, 4.6, 35.69], [3.01, 3.39, 34.8], [0.18, 7.04, 33.91], [-3.52, 4.22, 33.01], [3.4, 4.63, 32.05], [3.03, 3.32, 31.19], [0.17, 7.05, 30.33], [0.94, 1.23, 43.86], [-3.56, 3.94, 44.61], [-0.19, 5.96, 43.6], [-1.45, 6.22, 42.77], [-1.86, 5.01, 41.87], [-0.64, 4.6, 40.99], [-0.24, 5.82, 40.11], [-1.45, 6.23, 39.23], [-1.86, 5.01, 38.34], [-0.64, 4.6, 37.46], [-0.24, 5.82, 36.57], [-1.45, 6.23, 35.69], [-1.86, 5.01, 34.8], [-0.64, 4.61, 33.93], [-0.2, 5.81, 33.03], [-1.38, 6.19, 32.19], [-1.83, 5.02, 31.28], [-0.76, 4.25, 30.45], [0.13, 6.92, 43.86], [-0.32, 5.56, 44.61]], "largest_force_eV_per_A": 0.213}, "spins_of_the_dangling_bonds": ["from a start with 2 µB on any atom with only two neighbours, and in our DFT code's spheres, the 5 atoms with dangling bonds on C's joining face keep 0.12 to 0.65 µB, of both signs, when it's bare, and next to none in the joined cell, which started with parallel spins", "spin on the dangling bonds of its joining face lowers C's bare slab by 0.16 J/m², once it's relaxed again", "starting the dangling bonds with spin lowers the joined cell by next to nothing"], "notes_on_the_results": {"warnings": ["Alone, the slab of C has states deep in its gap, as a face that isn't fully reconstructed does. Its bare levels, the dipole and the work may therefore be far from a real surface's, and so may the line-up where the crystals hardly bond.", "The joined cell has rearranged, moving an atom of Ag in AgBr by 2.5 Å, and another search could end elsewhere.", "The crystals have begun to react or mix, and the values include that. These atoms have lost at least half of their shortest bonds to their own crystal, and are bonded to the other: 1 Ag of AgBr (from Br to C).", "The dangling bonds' spins were started only in the collinear ways that the method names, on structures that were found without them. r²SCAN often favours magnetism too much, and the real face may have none.", "The bare face of C has an atom with only two neighbours. Such an atom's two spins can lie parallel or paired at nearly the same energy, with quite different levels."], "why_null": "Values of work_of_separation_J_per_m2 that aren't known to be sound are left out."}, "run_times": ["structure search with the learned potential PET-MAD and D3 (122 atoms): 637 s on 16 vCPUs (AMD EPYC).", "r²SCAN+rVV10 potentials and edges of a bulk crystal in our DFT code, 2 runs (2 atoms): 5 to 7 s each on 16 vCPUs (AMD EPYC).", "HSE06 band edges of a bulk crystal in our DFT code, 2 runs (2 atoms): 4 to 5 s each on 16 vCPUs (AMD EPYC).", "r²SCAN+rVV10 relaxation of a slab in our DFT code, 4 runs (32 to 122 atoms): 175 to 1,635 s each on 16 vCPUs (Intel Xeon).", "r²SCAN+rVV10 single point of a slab in our DFT code, 3 runs (32 to 122 atoms): 29 to 97 s each on 16 vCPUs (Intel Xeon).", "r²SCAN+rVV10 single point of a slab, from further starts of its spins, in our DFT code, 6 runs (90 to 122 atoms): 52 to 480 s each on 16 vCPUs (AMD EPYC, Intel Xeon).", "r²SCAN+rVV10 relaxation of a slab, from further starts of its spins, in our DFT code, 5 runs (90 atoms): 750 to 1,203 s each on 16 vCPUs (Intel Xeon).", "HSE06 band edges of AgBr, at listed points and over the zone, in our DFT code (2 atoms): 10 s on 16 vCPUs (AMD EPYC).", "HSE06 band edges of C, at listed points and over the zone, in our DFT code (2 atoms): 6 s on 16 vCPUs (AMD EPYC)."]}